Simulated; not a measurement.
{"material": "P-6m2 WN(10-10) on I-4 ZnAl₂Te₄(100)", "family": "metals on semiconductors and insulators", "design": {"substrate": "ZnAl2Te4", "film": "WN", "fit": 1}, "method": "One abrupt interface between two stoichiometric slabs in vacuum, at 0 K, with the film strained to the substrate. Indices are on the axes of each space group's standard setting. Each crystal was relaxed beforehand in r²SCAN+rVV10 in VASP. The learned potential PET-MAD ranked its faces and endings, and with D3 chose the arrangement, and but for magnetic metals and some other magnets set the film's thinning and inner displacements and each slab's far face, which DFT holds as they are. r²SCAN+rVV10 in our DFT code (PAW, 480 eV, dipole correction) relaxed up to 6 Å on each side of the interface, and the same atoms of each slab alone, for up to three pairs of endings. The values are those of the pair with the highest work of separation less the cost of its two cuts, which is the potential's less what the bare slabs gain in DFT. Band edges are those of the unstrained bulk crystals in HSE06, plus any spin–orbit shift from r²SCAN in VASP, lined up by the atoms' potentials in each slab's middle, and followed to the interface along any field there.", "check_against_measurements": {"summary": "The barriers were compared with published measurements on 249 pairs, whatever face was measured and with a pair's two barriers related by its measured gap, and were 0.45 eV off for electrons and 0.53 for holes (root mean square), with the largest misses on wide gaps. Their differences between two substrates under one metal beat predicting none, though for electrons only narrowly without the gaps of over 5 eV, but those between two metals on one substrate didn't: they were 0.44 eV off against 0.38, though 70% of those measured at 0.2 eV or more had the right sign. The works were compared with those of 62 pairs, mostly from liquid drops on ceramics or glass and then raised by 28% (the median by which the solid metals' calculated surface energies exceed their liquids' measured surface tensions), and were 0.76 J/m² too high on average, most of all on nitrides, SiC and diamond, and their differences were worse than predicting none (1.04 against 0.54 J/m²). The dipole is unchecked. Where two metals' barriers were calculated to differ by 0.65 eV or more, the measured difference was typically a third of that, so a ranking of metals is the calculation's, and may not hold in real contacts. The 25 electron barriers that were calculated at 0.6 eV or less, with 1.5 eV or more for holes, were 0.5 eV too low on average. About a fifth of the library was added after this comparison: most of its magnets, ordered alloys and semimetals, every crystal of over 24 atoms, and those with Pr, Nd or a noble gas. Eleven electron barriers with those metals, seven of them Cr's, were then 0.77 eV off, or 0.43 without Cr on BN, which was 2.2 eV too low. Three more were stopped unfinished.", "properties": {"electron barrier": {"bar": "missed, with an error in a change of substrate of 0.63 eV, against a bar of 0.40 and 1.31 for predicting no change", "least_change_taken_as_resolved": "0.65 eV"}, "hole barrier": {"bar": "missed, with an error in a change of substrate of 0.80 eV, against a bar of 0.40 and 1.71 for predicting no change", "least_change_taken_as_resolved": "0.8 eV"}}, "failed": {"a barrier's change between two metals on one substrate": "an error of 0.44 eV, against a bar of 0.40 and 0.38 for predicting no change", "work of separation": "an error in a change of 1.04 J/m², against a bar of 0.45 and 0.54 for predicting no change"}}, "known_limit": "Against measurements of liquid metals on crystals with a gap, this method's works of separation did worse than predicting no change. They are those of ideal, clean faces, and can be many times the measured ones, above all on diamond, SiC and nitrides. Our DFT code often warns that a k-mesh, which is shifted off Γ, lacks the crystal's symmetry. For 107 bulk crystals with that warning, the HSE06 gaps were within 0.1 eV of VASP's. Its effect on the slabs is untested.", "warnings": ["Nothing tests how far the two crystals would react in time, or whether this interface could be grown. Other faces, endings or oxygen contents can give very different values."], "caution": "Some of these results are doubtful; see the notes after them.", "substrate": {"formula": "ZnAl2Te4", "space_group": "I-4", "lattice_lengths_A": [6.006, 6.006, 11.836], "face": "(100)", "cells_in_the_ending": 1, "outer_planes_before_relaxing": "Te₂, ZnAl₂ at 1.6 Å (the cut goes through a plane of Te₄, and leaves it partly filled, with Te₂)", "on_the_relaxed_bare_face": "each element's outermost atom lies at a depth of 0.0 Å for Te, 1.5 Å for Al and 2.0 Å for Zn", "hse06_gap_eV": 2.2, "r2scan_rvv10_gap_without_spin_orbit_coupling_eV": 2.06, "spin_orbit_coupling_included": true, "bare_ionisation_energy_eV": 6.1, "bare_electron_affinity_eV": 3.9}, "film": {"formula": "WN", "space_group": "P-6m2", "lattice_lengths_A": [2.845, 2.845, 2.888], "face": "(10-10)", "cells_in_the_ending": 1, "outer_planes_before_relaxing": "N, W at 0.8 Å, N at 2.5 Å", "on_the_relaxed_bare_face": "each element's outermost atom lies at a depth of 0.0 Å for N and 0.7 Å for W", "note": "The lattice lengths are the unstrained crystal's, and the bare levels the strained film's.", "bare_work_function_eV": 5.23}, "fit": "8 cells of WN(10-10) on 1 of ZnAl₂Te₄(100), with [0001] along [010], in 71.1 Å² and 122 atoms; the film is strained by +4.0% and +4.0% in the plane and −2.5% along its normal", "values": {"electron_barrier_eV": 0.65, "hole_barrier_eV": 1.54, "work_of_separation_J_per_m2": 0.67, "shortest_distance_across_A": 3.34, "interface_dipole_eV": 0.67}, "standard_errors": {}, "definitions": {"electron_barrier_eV": "The substrate's conduction edge less the Fermi level.", "hole_barrier_eV": "The Fermi level less the substrate's valence edge.", "work_of_separation_J_per_m2": "The energy to part the interface into two relaxed slabs, with the film still strained.", "shortest_distance_across_A": "The shortest distance between an atom of the substrate and one of the film.", "interface_dipole_eV": "How far joining raises the film's levels against the substrate's, from where a common vacuum level puts them."}, "search": ["the learned potential PET-MAD, with D3's dispersion, relaxed 32 placings, and has a work of separation of 0.21 J/m² for this one", "ZnAl₂Te₄ ends, before relaxing and in one cell of its face, in Te₂, ZnAl₂ at 1.6 Å (the cut goes through a plane of Te₄, and leaves it partly filled, with Te₂)", "WN ends, before relaxing and in one cell of its face, in N, W at 0.8 Å, N at 2.5 Å"], "other_endings": [], "bonding": "shortest distance across 3.34 Å (N–Te, the film's atom first); contacts within 1.17 times their covalent radii and 0.7 Å of both atoms' shortest: none", "structure": {"cell_A": [[6.006, 0.0, 0.0], [0.0, 11.836, 0.0], [0.0, 0.0, 44.8]], "symbols": "Te Te Zn Al Al Te Te Te Te Zn Al Al Te Te Te Te Zn Al Al Te Te Te Te Zn Al Al Te Te Te Te Zn Al Al Te Te Te Te Zn Al Al Te Te W N W N W N W N W N W N W N W N W N W N W N W N W N W N W N W N W N W N W N W N W N W N W N W N W N W N W N W N W N W N W N W N W N W N W N W N W N W N W N W N", "substrate_atoms": 42, "positions_from_the_learned_potential_A": [[4.56, 7.34, 6.67], [1.44, 10.41, 6.75], [3.4, 6.43, 8.7], [2.59, 11.36, 8.77], [5.97, 8.82, 8.18], [1.43, 1.6, 9.78], [4.59, 4.35, 9.81], [4.51, 10.21, 10.0], [1.48, 7.56, 10.01], [6.0, 0.03, 11.42], [0.01, 5.9, 11.4], [3.02, 2.97, 11.41], [4.44, 7.49, 12.82], [1.59, 10.27, 12.84], [1.41, 4.35, 12.97], [4.57, 1.57, 12.99], [3.0, 5.92, 14.41], [3.0, 0.0, 14.41], [0.0, 8.88, 14.41], [1.43, 1.57, 15.82], [4.59, 4.35, 15.84], [4.42, 10.27, 15.97], [1.57, 7.49, 16.0], [0.0, 0.0, 17.41], [0.0, 5.92, 17.41], [3.0, 2.96, 17.41], [4.44, 7.49, 18.82], [1.59, 10.27, 18.84], [1.41, 4.35, 18.98], [4.57, 1.57, 19.0], [2.99, 5.96, 20.39], [3.01, 11.81, 20.4], [6.0, 8.89, 20.4], [1.53, 1.62, 21.8], [4.47, 4.29, 21.8], [4.42, 10.26, 22.02], [1.57, 7.53, 22.05], [5.64, 0.48, 23.12], [0.39, 5.44, 23.0], [3.04, 2.89, 23.61], [1.53, 4.47, 25.0], [4.41, 1.38, 25.11], [4.37, 1.7, 38.13], [5.88, 3.18, 37.51], [4.38, 3.18, 35.89], [5.87, 4.66, 35.04], [4.36, 1.7, 33.45], [5.86, 3.18, 32.66], [4.36, 3.17, 31.03], [5.89, 4.66, 30.3], [4.38, 1.72, 28.65], [5.89, 3.17, 28.03], [1.37, 1.7, 38.13], [2.88, 3.18, 37.51], [1.38, 3.18, 35.89], [2.86, 4.66, 35.04], [1.36, 1.7, 33.45], [2.86, 3.18, 32.66], [1.36, 3.17, 31.03], [2.88, 4.65, 30.3], [1.37, 1.7, 28.68], [2.87, 3.17, 28.02], [4.37, 4.66, 38.13], [5.88, 6.14, 37.51], [4.38, 6.14, 35.89], [5.87, 7.62, 35.04], [4.36, 4.66, 33.45], [5.86, 6.14, 32.66], [4.37, 6.13, 31.04], [5.89, 7.61, 30.29], [4.38, 4.67, 28.68], [5.87, 6.13, 28.03], [1.37, 4.66, 38.13], [2.88, 6.14, 37.51], [1.38, 6.14, 35.89], [2.86, 7.62, 35.04], [1.36, 4.66, 33.45], [2.86, 6.14, 32.66], [1.36, 6.13, 31.03], [2.88, 7.62, 30.29], [1.37, 4.66, 28.66], [2.89, 6.14, 28.03], [4.37, 7.62, 38.13], [5.88, 9.1, 37.51], [4.38, 9.1, 35.89], [5.87, 10.58, 35.04], [4.36, 7.62, 33.45], [5.86, 9.1, 32.66], [4.36, 9.09, 31.04], [5.88, 10.57, 30.3], [4.38, 7.63, 28.67], [5.87, 9.08, 28.01], [1.37, 7.62, 38.13], [2.88, 9.1, 37.51], [1.38, 9.1, 35.89], [2.86, 10.58, 35.04], [1.36, 7.62, 33.45], [2.86, 9.1, 32.66], [1.36, 9.09, 31.04], [2.89, 10.57, 30.3], [1.38, 7.63, 28.67], [2.88, 9.08, 28.01], [4.37, 10.58, 38.13], [5.88, 0.23, 37.51], [4.38, 0.22, 35.89], [5.87, 1.7, 35.04], [4.36, 10.58, 33.45], [5.86, 0.22, 32.66], [4.37, 0.22, 31.03], [5.89, 1.69, 30.3], [4.38, 10.57, 28.67], [5.89, 0.19, 28.03], [1.37, 10.58, 38.13], [2.88, 0.23, 37.51], [1.38, 0.22, 35.89], [2.86, 1.7, 35.04], [1.36, 10.58, 33.45], [2.86, 0.22, 32.66], [1.37, 0.21, 31.04], [2.89, 1.69, 30.29], [1.37, 10.58, 28.68], [2.85, 0.19, 28.03]], "relaxed_positions_A": [[4.56, 7.34, 6.67], [1.44, 10.41, 6.75], [3.4, 6.43, 8.7], [2.59, 11.36, 8.77], [5.97, 8.82, 8.18], [1.43, 1.6, 9.78], [4.59, 4.35, 9.81], [4.51, 10.21, 10.0], [1.48, 7.56, 10.01], [6.0, 0.03, 11.42], [0.01, 5.9, 11.4], [3.02, 2.97, 11.41], [4.44, 7.49, 12.82], [1.59, 10.27, 12.84], [1.41, 4.35, 12.97], [4.57, 1.57, 12.99], [3.0, 5.92, 14.41], [3.0, 0.0, 14.41], [0.0, 8.88, 14.41], [1.43, 1.57, 15.82], [4.59, 4.35, 15.84], [4.42, 10.27, 15.97], [1.57, 7.49, 16.0], [0.0, 0.0, 17.41], [0.0, 5.92, 17.41], [3.0, 2.96, 17.41], [4.44, 7.49, 18.82], [1.59, 10.27, 18.84], [1.41, 4.35, 18.98], [4.57, 1.57, 19.0], [2.98, 5.97, 20.4], [2.99, 11.82, 20.42], [5.99, 8.9, 20.41], [1.5, 1.66, 21.77], [4.45, 4.31, 21.83], [4.42, 10.27, 22.02], [1.56, 7.54, 22.06], [5.64, 0.53, 23.12], [0.37, 5.46, 23.05], [2.99, 2.92, 23.62], [1.5, 4.49, 25.06], [4.28, 1.29, 25.09], [4.56, 1.56, 38.16], [6.07, 3.04, 37.54], [4.57, 3.04, 35.92], [6.05, 4.52, 35.07], [4.55, 1.56, 33.48], [6.05, 3.04, 32.69], [4.34, 3.18, 31.08], [5.79, 4.54, 30.27], [4.38, 1.72, 28.58], [5.6, 3.21, 27.93], [1.56, 1.56, 38.16], [3.07, 3.04, 37.54], [1.57, 3.04, 35.92], [3.05, 4.52, 35.07], [1.55, 1.56, 33.48], [3.05, 3.04, 32.69], [1.24, 2.71, 30.84], [3.25, 4.79, 30.31], [1.55, 1.02, 28.63], [2.9, 3.13, 28.02], [4.56, 4.52, 38.16], [6.07, 6.0, 37.54], [4.57, 6.0, 35.92], [6.05, 7.48, 35.07], [4.55, 4.52, 33.48], [6.05, 6.0, 32.69], [4.58, 6.12, 31.1], [6.09, 7.48, 30.29], [4.41, 4.72, 28.62], [5.93, 6.02, 27.96], [1.56, 4.52, 38.16], [3.07, 6.0, 37.54], [1.57, 6.0, 35.92], [3.05, 7.48, 35.07], [1.55, 4.52, 33.48], [3.05, 6.0, 32.69], [1.43, 5.64, 30.87], [3.53, 7.7, 30.28], [1.28, 3.98, 28.59], [3.22, 6.25, 27.95], [4.56, 7.48, 38.16], [6.07, 8.96, 37.54], [4.57, 8.96, 35.92], [6.05, 10.44, 35.07], [4.55, 7.48, 33.48], [6.05, 8.95, 32.69], [4.75, 9.09, 31.09], [5.84, 10.71, 30.31], [4.7, 7.64, 28.6], [6.19, 9.05, 28.01], [1.56, 7.48, 38.16], [3.07, 8.96, 37.54], [1.57, 8.96, 35.92], [3.05, 10.44, 35.07], [1.55, 7.48, 33.48], [3.05, 8.95, 32.69], [1.83, 8.64, 30.84], [3.28, 10.45, 30.28], [1.53, 6.94, 28.64], [3.49, 9.12, 27.9], [4.56, 10.44, 38.16], [6.07, 0.08, 37.54], [4.57, 0.08, 35.92], [6.05, 1.56, 35.07], [4.55, 10.44, 33.48], [6.05, 0.08, 32.69], [4.5, 0.2, 31.09], [5.55, 1.79, 30.26], [4.67, 10.63, 28.63], [5.88, 0.3, 27.96], [1.56, 10.44, 38.16], [3.07, 0.08, 37.54], [1.57, 0.08, 35.92], [3.05, 1.56, 35.07], [1.55, 10.44, 33.48], [3.05, 0.08, 32.69], [1.65, -0.27, 30.89], [3.0, 1.56, 30.28], [1.79, 9.9, 28.6], [3.13, 0.07, 27.98]], "largest_force_eV_per_A": 0.079}, "notes_on_the_results": {"warnings": ["ZnAl₂Te₄'s bare levels, and so the dipole, are those of its partly filled plane, and may be far from a real surface's. So may the line-up, where the crystals hardly bond."]}, "run_times": ["structure search with the learned potential PET-MAD and D3 (122 atoms): 272 s on 16 vCPUs (AMD EPYC).", "r²SCAN+rVV10 potentials and edges of a bulk crystal in our DFT code (7 atoms): 11 s on 16 vCPUs (Intel Xeon).", "HSE06 band edges of a bulk crystal in our DFT code (7 atoms): 9 s on 16 vCPUs (AMD EPYC).", "r²SCAN+rVV10 relaxation of a slab in our DFT code, 4 runs (42 to 122 atoms): 65 to 1,935 s each on 16 vCPUs (AMD EPYC).", "r²SCAN+rVV10 single point of a slab in our DFT code, 3 runs (42 to 122 atoms): 48 to 404 s each on 16 vCPUs (AMD EPYC)."]}